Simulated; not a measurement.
{"material": "amorphous Ge₂₆Te₇₄", "family": "chalcogenide glasses", "design": {"Ge": 26, "As": 0, "Sb": 0, "Si": 0, "Ga": 0, "chalcogens": {"Te": 100}}, "nominal_atomic_percent": {"Ge": 26, "Te": 74.0}, "method": "One small cell of this glass, which a learned potential quenched from the melt. r²SCAN-D3 in the DFT code relaxed the atoms without spin, in a cell whose volume the potential had set, and HSE06 was run on the result. A gap lies between a cell's highest filled and lowest empty levels at Γ. The gap without tail states leaves about four orbitals per hundred atoms out of each band. The formation energy is from the elements' crystals, with no correction. The quench is many orders of magnitude faster than any real melt's, and the glass has no hydrogen or pores, so a deposited film may be denser or lighter. This composition may crystallise or unmix when it is really melted. In tests r²SCAN-D3 lowered the potential's resting cells by 20 to 75 meV/atom, so the potential's structures are approximate.", "check_against_measurements": "None of these values has been checked against measurements.", "atoms_in_the_cell": {"Ge": 21, "Te": 60}, "shows_crystalline_order": false, "formation_energy_ev_per_atom": 0.066, "r2scan_gap_ev": 0.644, "r2scan_gap_without_tail_states_ev": 0.976, "hse06_gap_ev": 0.972, "hse06_gap_without_tail_states_ev": 1.327, "relaxation": {"converged": true, "steps": 20, "energy_change_ev": -3.257, "largest_force_left_ev_per_angstrom": 0.036}, "structure_from_the_learned_potential": {"cubic_cell_side_angstrom": 14.215, "positions_angstrom": {"Ge": [[3.94, 11.872, 10.404], [8.156, 2.402, 8.461], [13.577, 3.976, 3.021], [6.321, 2.433, 13.584], [2.588, 5.85, 7.433], [0.385, 7.225, 4.299], [11.021, 6.039, 12.267], [12.655, 0.767, 2.749], [6.502, 7.993, 0.997], [10.803, 11.87, 12.066], [13.137, 10.476, 4.679], [0.902, 2.88, 6.092], [11.018, 12.957, 5.547], [3.028, 2.916, 1.084], [5.346, 14.042, 1.965], [11.16, 5.706, 5.347], [5.327, 13.869, 7.311], [10.974, 11.832, 1.623], [9.951, 2.778, 12.506], [4.342, 7.964, 12.231], [7.544, 9.909, 12.219]], "Te": [[0.646, 9.527, 2.94], [9.788, 7.834, 10.808], [2.8, 12.146, 12.734], [4.066, 10.983, 4.552], [7.521, 13.138, 3.104], [6.527, 6.687, 12.939], [2.767, 6.238, 10.98], [12.869, 4.135, 6.83], [10.961, 10.033, 13.947], [8.952, 4.347, 5.146], [1.503, 5.059, 1.714], [11.663, 0.032, 12.868], [2.966, 14.114, 6.194], [2.755, 8.553, 0.054], [12.375, 11.346, 10.047], [1.049, 10.029, 12.567], [4.161, 3.809, 13.133], [13.566, 0.241, 10.818], [13.432, 12.676, 1.781], [12.185, 6.495, 3.057], [10.416, 1.051, 8.608], [4.583, 5.42, 9.054], [6.565, 1.752, 6.441], [13.326, 8.532, 6.515], [1.393, 1.8, 11.888], [2.018, 11.782, 8.623], [12.253, 2.715, 1.081], [8.701, 7.43, 2.263], [10.7, 1.063, 4.437], [5.422, 9.64, 10.375], [11.637, 3.978, 10.804], [10.631, 7.878, 6.662], [9.294, 13.745, 1.01], [7.598, 8.528, 4.568], [6.24, 11.658, 6.215], [5.341, 14.015, 9.919], [1.522, 0.908, 0.324], [12.366, 8.591, 10.128], [13.524, 12.619, 6.165], [5.653, 6.55, 4.854], [13.017, 7.132, 13.599], [4.864, 2.291, 2.985], [4.438, 7.183, 2.405], [2.839, 8.35, 6.734], [0.752, 1.485, 3.85], [0.328, 5.433, 8.722], [5.605, 14.132, 13.579], [1.709, 9.095, 9.207], [6.396, 10.507, 0.385], [10.445, 10.748, 4.02], [3.195, 12.645, 2.482], [8.538, 4.916, 7.806], [0.367, 4.906, 13.269], [9.502, 4.975, 14.102], [8.395, 12.263, 11.264], [1.721, 1.43, 8.108], [7.304, 3.271, 1.656], [7.564, 2.817, 11.23], [2.85, 4.45, 5.287], [9.318, 12.972, 7.533]]}}, "structure_relaxed_by_dft": {"cubic_cell_side_angstrom": 14.215, "positions_angstrom": {"Ge": [[3.962, 11.894, 10.339], [8.286, 2.675, 8.403], [13.756, 4.105, 2.878], [6.706, 2.229, 13.752], [2.528, 5.68, 7.349], [0.869, 7.25, 3.996], [10.915, 5.995, 12.119], [12.536, 0.894, 3.039], [6.519, 8.051, 1.006], [10.834, 12.07, 12.439], [13.15, 10.234, 4.428], [0.819, 2.823, 5.805], [11.181, 12.865, 5.893], [3.023, 2.887, 0.864], [5.24, 13.924, 2.242], [11.573, 5.887, 5.017], [5.319, 14.044, 7.37], [10.557, 12.017, 1.917], [8.923, 2.645, 12.394], [4.703, 7.866, 11.855], [7.704, 10.109, 12.562]], "Te": [[1.173, 9.726, 2.854], [9.597, 7.883, 10.858], [2.777, 12.209, 12.647], [3.347, 10.751, 4.484], [7.369, 13.202, 3.63], [6.813, 6.71, 12.945], [3.181, 5.993, 10.828], [12.833, 4.065, 6.69], [10.611, 10.156, 0.061], [9.449, 4.458, 4.712], [1.465, 4.967, 1.099], [11.635, 0.275, 13.135], [2.891, 14.073, 6.408], [2.868, 8.164, 13.67], [12.744, 11.349, 10.736], [1.044, 10.055, 12.444], [4.493, 3.561, 13.088], [13.497, 0.343, 11.044], [13.059, 12.688, 2.149], [12.617, 6.65, 2.745], [10.278, 1.048, 9.026], [4.449, 4.666, 8.755], [6.548, 1.981, 6.595], [13.941, 8.25, 6.337], [1.565, 1.725, 11.915], [2.065, 11.596, 8.575], [11.773, 2.906, 1.555], [8.72, 7.561, 2.349], [10.968, 1.085, 5.086], [5.712, 9.883, 10.41], [11.894, 4.038, 10.72], [11.083, 7.903, 6.486], [9.182, 14.096, 1.378], [7.518, 8.324, 4.702], [5.927, 11.927, 5.925], [5.301, 14.104, 9.979], [1.423, 0.867, 0.382], [11.727, 8.989, 9.554], [13.644, 12.157, 6.234], [5.789, 6.201, 4.607], [13.005, 7.03, 13.266], [4.617, 2.272, 2.997], [4.448, 7.11, 2.359], [2.938, 8.234, 6.922], [0.873, 1.159, 3.789], [0.246, 5.206, 8.679], [5.694, 14.009, 13.892], [1.865, 9.011, 9.551], [6.122, 10.536, 0.489], [9.921, 11.11, 4.328], [3.034, 12.569, 2.366], [8.837, 5.001, 7.354], [14.087, 4.434, 12.687], [9.43, 4.876, 13.959], [8.437, 12.525, 11.583], [1.5, 1.599, 8.03], [7.011, 3.165, 1.98], [7.401, 3.917, 10.514], [2.622, 4.517, 5.03], [9.614, 12.822, 8.014]]}}, "run_times": ["a learned potential's quench at 0.5 K/ps in LAMMPS, 4 melts to a run, 4 runs (400 atoms): 6,241 to 7,500 s each on 4 vCPUs (AMD EPYC).", "a learned potential's quench of 6 small cells in LAMMPS (81 atoms): 251 s on 4 vCPUs (AMD EPYC).", "r²SCAN-D3 relaxation, 6 runs (80 to 81 atoms): 329 to 722 s each on 16 vCPUs (AMD EPYC, Intel Xeon).", "r²SCAN-D3 single point, 6 runs (80 to 81 atoms): 10 to 16 s each on 16 vCPUs (AMD EPYC).", "HSE06 single point, 6 runs (80 to 81 atoms): 29 to 68 s each on 16 vCPUs (AMD EPYC, Intel Xeon)."]}